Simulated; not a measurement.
{"formula": "BiGe5Te4", "space_group": "I4/mmm", "property": "thermal expansion", "method": {"name": "harmonic phonons by finite displacements in r²SCAN+rVV10", "program": "Our DFT code for the forces and phonopy 4.13 for the interpolation, with our own scripts for the force constants and sums", "known_error": "In our tests of r²SCAN, 11 of 136 crystals with a measured structure had an imaginary mode, and in 7 crystals whose lowest mode was at 20i to 73i cm⁻¹, VASP's lay within 9 cm⁻¹ of it."}, "notes": ["The electrons are smeared by 0.15 eV, which weakens any anomaly that comes from the Fermi surface.", "In a metal an imaginary mode can depend on the functional: in our test on a compound without moments, one of about 70i cm⁻¹ in r²SCAN was a real 75 in PBEsol.", "The k-points can move a metal's low modes far: in our tests a denser mesh raised one by half in one metal, and made a large imaginary one real in another.", "The vibrations are calculated without spin–orbit coupling, which can shift them with such heavy atoms."], "caution": "Some of these results are doubtful; see the notes after them.", "values": {"mean_linear_expansion_at_300_K_1e-6_per_K": null}, "structure": {"cell": {"a": 4.176, "c": 29.885}, "sites": [["Ge", "2a", 0, 0, 0], ["Ge", "4e", 0, 0, 0.2007], ["Ge", "4e", 0, 0, 0.3997], ["Bi", "2b", 0, 0, 0.5], ["Te", "4e", 0, 0, 0.1007], ["Te", "4e", 0, 0, 0.2995]], "relaxed_in": "r²SCAN+rVV10", "starting_structure": "a guess, made by putting other elements into a known structure and scaling its cell"}, "ground_state": {"method": "r²SCAN+rVV10", "program": "our DFT code", "energy_above_hull_meV_per_atom": 160, "magnetic_order": "none"}, "notes_on_the_results": {"notes": ["No expansion was calculated, since the quasi-harmonic approximation needs every phonon to be real.", "The imaginary modes weren't calculated again with more k-points, although too few can make one where the bands are steep.", "There are imaginary modes at 3 of the 4 wavevectors that were calculated. The lowest calculated mode is 111i cm⁻¹ at Γ. It has 66% of its kinetic energy on Ge and 31% on Te, and moves the atoms mostly along c. Ge moves furthest. So the crystal, as calculated, would distort at 0 K, unless zero-point motion prevents it. Heat can make such a structure stable, which harmonic phonons can't show."]}, "run_times": {"this_property": ["Our DFT code, r²SCAN+rVV10 single point (10 atoms, 392 k-points): 14 s on 4 vCPUs (AMD EPYC).", "Our DFT code, r²SCAN+rVV10 single point, 34 runs: from 18 s (10 atoms, 392 k-points) to 5.4 min (20 atoms, 196 k-points) on 16 vCPUs, summing to 40 min.", "phonopy, phonon spectrum and thermal properties from given force constants (10 atoms): 2 s on 4 vCPUs (AMD EPYC).", "phonopy, phonon density of states from given force constants (10 atoms): 2 s on 4 vCPUs (AMD EPYC).", "Together these used 11 vCPU-hours."]}}